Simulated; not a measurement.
{"material": "P6₃/mmc Ti₂InN(0001) on Fm-3m ZrO₂(111)", "family": "metals on semiconductors and insulators", "design": {"substrate": "ZrO2 Fm-3m", "film": "Ti2InN", "fit": 1}, "method": "One abrupt interface between two stoichiometric slabs in vacuum, at 0 K, with the film strained to the substrate. Indices are on the axes of each space group's standard setting. Each crystal was relaxed beforehand in r²SCAN+rVV10 in VASP. The learned potential PET-MAD ranked its faces and endings, and with D3 chose the arrangement, and but for magnetic metals and some other magnets set the film's thinning and inner displacements and each slab's far face, which DFT holds as they are. r²SCAN+rVV10 in our DFT code (PAW, 480 eV, dipole correction) relaxed up to 6 Å on each side of the interface, and the same atoms of each slab alone, for up to three pairs of endings. The values are those of the pair with the highest work of separation less the cost of its two cuts, which is the potential's less what the bare slabs gain in DFT. Band edges are those of the unstrained bulk crystals in HSE06, plus any spin–orbit shift from r²SCAN in VASP, lined up by the atoms' potentials in each slab's middle, and followed to the interface along any field there.", "check_against_measurements": {"summary": "The barriers were compared with published measurements on 249 pairs, whatever face was measured and with a pair's two barriers related by its measured gap, and were 0.45 eV off for electrons and 0.53 for holes (root mean square), with the largest misses on wide gaps. Their differences between two substrates under one metal beat predicting none, though for electrons only narrowly without the gaps of over 5 eV, but those between two metals on one substrate didn't: they were 0.44 eV off against 0.38, though 70% of those measured at 0.2 eV or more had the right sign. The works were compared with those of 62 pairs, mostly from liquid drops on ceramics or glass and then raised by 28% (the median by which the solid metals' calculated surface energies exceed their liquids' measured surface tensions), and were 0.76 J/m² too high on average, most of all on nitrides, SiC and diamond, and their differences were worse than predicting none (1.04 against 0.54 J/m²). The dipole is unchecked. Where two metals' barriers were calculated to differ by 0.65 eV or more, the measured difference was typically a third of that, so a ranking of metals is the calculation's, and may not hold in real contacts. The 25 electron barriers that were calculated at 0.6 eV or less, with 1.5 eV or more for holes, were 0.5 eV too low on average. About a fifth of the library was added after this comparison: most of its magnets, ordered alloys and semimetals, every crystal of over 24 atoms, and those with Pr, Nd or a noble gas. Eleven electron barriers with those metals, seven of them Cr's, were then 0.77 eV off, or 0.43 without Cr on BN, which was 2.2 eV too low. Three more were stopped unfinished.", "properties": {"electron barrier": {"bar": "missed, with an error in a change of substrate of 0.63 eV, against a bar of 0.40 and 1.31 for predicting no change", "least_change_taken_as_resolved": "0.65 eV"}, "hole barrier": {"bar": "missed, with an error in a change of substrate of 0.80 eV, against a bar of 0.40 and 1.71 for predicting no change", "least_change_taken_as_resolved": "0.8 eV"}}, "failed": {"a barrier's change between two metals on one substrate": "an error of 0.44 eV, against a bar of 0.40 and 0.38 for predicting no change", "work of separation": "an error in a change of 1.04 J/m², against a bar of 0.45 and 0.54 for predicting no change"}}, "known_limit": "Against measurements of liquid metals on crystals with a gap, this method's works of separation did worse than predicting no change. They are those of ideal, clean faces, and can be many times the measured ones, above all on diamond, SiC and nitrides. Our DFT code often warns that a k-mesh, which is shifted off Γ, lacks the crystal's symmetry. For 107 bulk crystals with that warning, the HSE06 gaps were within 0.1 eV of VASP's. Its effect on the slabs is untested.", "warnings": ["Nothing tests how far the two crystals would react in time, or whether this interface could be grown. Other faces, endings or oxygen contents can give very different values."], "substrate": {"formula": "ZrO2", "space_group": "Fm-3m", "lattice_lengths_A": [5.081, 5.081, 5.081], "face": "(111)", "cells_in_the_ending": 1, "outer_planes_before_relaxing": "O, Zr at 0.7 Å, O at 1.5 Å, O at 2.9 Å", "on_the_relaxed_bare_face": "each element's outermost atom lies at a depth of 0.0 Å for O and 0.8 Å for Zr", "hse06_gap_eV": 5.0, "r2scan_rvv10_gap_without_spin_orbit_coupling_eV": 3.89, "spin_orbit_coupling_included": true, "bare_ionisation_energy_eV": 7.88, "bare_electron_affinity_eV": 2.89}, "film": {"formula": "Ti2InN", "space_group": "P6_3/mmc", "lattice_lengths_A": [3.065, 3.065, 13.999], "face": "(0001)", "cells_in_the_ending": 1, "outer_planes_before_relaxing": "Ti, N at 1.1 Å, Ti at 2.2 Å", "on_the_relaxed_bare_face": "each element's outermost atom lies at a depth of 0.0 Å for Ti, 1.1 Å for N and 4.5 Å for In", "note": "The lattice lengths are the unstrained crystal's, and the bare levels the strained film's.", "bare_work_function_eV": 4.91}, "fit": "4 cells of Ti₂InN(0001) on 3 of ZrO₂(111), with [2-1-10] along [1-21], in 33.5 Å² and 95 atoms; the film is strained by +1.5% and +1.5% in the plane and −0.9% along its normal", "values": {"electron_barrier_eV": 0.71, "hole_barrier_eV": 4.28, "work_of_separation_J_per_m2": 2.17, "shortest_distance_across_A": 2.01, "interface_dipole_eV": 1.31}, "standard_errors": {}, "definitions": {"electron_barrier_eV": "The substrate's conduction edge less the Fermi level.", "hole_barrier_eV": "The Fermi level less the substrate's valence edge.", "work_of_separation_J_per_m2": "The energy to part the interface into two relaxed slabs, with the film still strained.", "shortest_distance_across_A": "The shortest distance between an atom of the substrate and one of the film.", "interface_dipole_eV": "How far joining raises the film's levels against the substrate's, from where a common vacuum level puts them."}, "search": ["the learned potential PET-MAD, with D3's dispersion, relaxed 32 placings of 2 pairs of endings, and has a work of separation of 3.01 J/m² for this one", "ZrO₂ ends, before relaxing and in one cell of its face, in O, Zr at 0.7 Å, O at 1.5 Å, O at 2.9 Å", "Ti₂InN ends, before relaxing and in one cell of its face, in Ti, N at 1.1 Å, Ti at 2.2 Å"], "other_endings": [], "bonding": "shortest distance across 2.01 Å (Ti–O, the film's atom first); contacts within 1.17 times their covalent radii and 0.7 Å of both atoms' shortest: Ti–O 20.9 per nm² at 2.01–2.43 Å, Ti–Zr 8.9 per nm² at 2.83–2.93 Å", "structure": {"cell_A": [[0.0, 6.223, 0.0], [-5.389, -3.111, 0.0], [0.0, 0.0, 46.08]], "symbols": "O Zr O O Zr O O Zr O O Zr O O Zr O O Zr O O Zr O O Zr O O Zr O O Zr O O Zr O O Zr O O Zr O O Zr O O Zr O O Zr O O Zr O O Zr O O Zr O O Zr O O Zr O In Ti N Ti In Ti N Ti In Ti N Ti In Ti N Ti In Ti N Ti In Ti N Ti In Ti N Ti In Ti N Ti", "substrate_atoms": 63, "positions_from_the_learned_potential_A": [[-3.59, 2.07, 6.8], [-3.59, -0.01, 7.59], [-1.79, 1.04, 8.33], [-3.59, -0.0, 9.74], [-1.8, 1.03, 10.48], [-3.59, 2.07, 11.21], [-1.8, 1.04, 12.68], [-3.59, 2.07, 13.42], [-3.59, 0.0, 14.15], [-3.59, 2.07, 15.62], [-3.59, -0.0, 16.35], [-1.8, 1.04, 17.08], [-3.59, -0.0, 18.55], [-1.8, 1.04, 19.28], [-3.59, 2.07, 20.02], [-1.79, 1.04, 21.52], [-3.58, 2.07, 22.17], [-3.59, -0.04, 22.95], [-3.56, 1.99, 24.46], [-3.64, -0.07, 25.12], [-1.62, 1.09, 26.38], [-5.39, -1.04, 6.8], [-0.0, 6.21, 7.59], [-3.59, 4.15, 8.33], [-5.39, 3.11, 9.74], [-3.6, -2.08, 10.48], [-5.39, -1.04, 11.21], [-3.59, -2.07, 12.68], [-5.39, -1.04, 13.42], [-0.0, 0.0, 14.15], [-5.39, -1.04, 15.62], [-0.0, 0.0, 16.35], [-3.59, -2.07, 17.08], [-0.0, 0.0, 18.55], [-3.59, -2.07, 19.28], [-5.39, -1.04, 20.02], [-3.6, -2.08, 21.48], [-5.39, -1.02, 22.16], [-5.36, 3.12, 22.96], [-0.07, 2.12, 24.45], [-5.35, -3.08, 25.07], [-3.64, -2.09, 25.82], [-1.79, 5.19, 6.8], [-1.8, 3.1, 7.59], [-5.39, 1.04, 8.33], [-1.8, 3.11, 9.74], [-0.0, 4.15, 10.48], [-1.8, 5.18, 11.21], [-0.0, 4.15, 12.68], [-1.8, 5.19, 13.42], [-1.8, 3.11, 14.15], [-1.8, 5.19, 15.62], [-1.8, 3.11, 16.35], [-0.0, 4.15, 17.08], [-1.8, 3.11, 18.55], [0.0, 4.15, 19.28], [-1.8, 5.19, 20.02], [-5.38, 1.04, 21.51], [-1.81, -1.04, 22.17], [-1.83, 3.15, 22.95], [-1.75, -1.0, 24.51], [-1.87, 3.13, 25.13], [-5.28, 1.1, 26.32], [-4.38, 2.64, 39.28], [-3.48, 1.08, 36.84], [-5.28, 1.08, 35.76], [-4.38, 2.64, 34.68], [-3.48, 1.08, 32.34], [-4.37, 2.64, 29.98], [-5.28, 1.08, 28.98], [-3.51, 1.08, 27.82], [-4.38, -0.47, 39.28], [-3.48, 4.19, 36.84], [-5.28, -2.03, 35.76], [-4.38, -0.48, 34.68], [-3.48, 4.19, 32.34], [-4.4, -0.49, 29.99], [-5.3, -2.05, 28.9], [-3.47, 4.2, 27.8], [-1.68, 4.19, 39.28], [-0.79, 2.64, 36.84], [-2.59, 2.64, 35.76], [-1.69, 4.19, 34.68], [-0.79, 2.64, 32.34], [-1.69, 4.2, 30.0], [-2.56, 2.63, 28.93], [-0.76, 2.68, 27.81], [-1.68, 1.08, 39.28], [-0.79, 5.75, 36.84], [-2.59, -0.48, 35.76], [-1.69, 1.08, 34.68], [-0.79, 5.75, 32.34], [-1.68, 1.08, 30.01], [-2.59, -0.45, 28.94], [-0.82, 5.68, 27.82]], "relaxed_positions_A": [[-3.59, 2.07, 6.8], [-3.59, -0.01, 7.59], [-1.79, 1.04, 8.33], [-3.59, -0.0, 9.74], [-1.8, 1.03, 10.48], [-3.59, 2.07, 11.21], [-1.8, 1.04, 12.68], [-3.59, 2.07, 13.42], [-3.59, 0.0, 14.15], [-3.59, 2.07, 15.62], [-3.59, 0.0, 16.35], [-1.8, 1.04, 17.08], [-3.59, 0.0, 18.55], [-1.8, 1.04, 19.28], [-3.59, 2.07, 20.02], [-1.77, 1.04, 21.5], [-3.56, 2.08, 22.21], [-3.6, -0.03, 22.92], [-3.49, 1.97, 24.49], [-3.73, -0.1, 25.11], [-1.43, 1.13, 26.42], [-5.39, -1.04, 6.8], [-0.0, 6.21, 7.59], [-3.59, 4.15, 8.33], [-5.39, 3.11, 9.74], [-3.6, -2.08, 10.48], [-5.39, -1.04, 11.21], [-3.59, -2.07, 12.68], [-5.39, -1.04, 13.42], [0.0, 0.0, 14.15], [-5.39, -1.04, 15.62], [0.0, 0.0, 16.35], [-3.59, -2.07, 17.08], [0.0, 0.0, 18.55], [-3.59, -2.07, 19.28], [-5.39, -1.04, 20.02], [-3.62, -2.07, 21.45], [-5.4, -1.01, 22.18], [-5.34, 3.07, 22.98], [-0.11, 2.11, 24.39], [-5.35, -3.12, 25.12], [-3.67, -2.06, 25.78], [-1.79, 5.19, 6.8], [-1.8, 3.1, 7.59], [-5.39, 1.04, 8.33], [-1.8, 3.11, 9.74], [-0.0, 4.15, 10.48], [-1.8, 5.18, 11.21], [0.0, 4.15, 12.68], [-1.8, 5.19, 13.42], [-1.8, 3.11, 14.15], [-1.8, 5.19, 15.62], [-1.8, 3.11, 16.35], [0.0, 4.15, 17.08], [-1.8, 3.11, 18.55], [0.0, 4.15, 19.28], [-1.8, 5.19, 20.02], [-5.39, 1.03, 21.47], [-1.8, -1.05, 22.22], [-1.84, 3.17, 22.92], [-1.78, -0.96, 24.52], [-1.85, 3.12, 25.27], [-5.27, 1.03, 26.26], [-4.31, 2.62, 39.33], [-3.42, 1.06, 36.89], [-5.22, 1.07, 35.8], [-4.32, 2.62, 34.73], [-3.42, 1.07, 32.38], [-4.32, 2.62, 30.0], [-5.21, 1.06, 29.0], [-3.44, 1.08, 27.78], [-4.31, -0.49, 39.33], [-3.42, 4.18, 36.89], [-5.22, -2.05, 35.8], [-4.32, -0.49, 34.73], [-3.42, 4.18, 32.38], [-4.34, -0.51, 30.0], [-5.23, -2.08, 28.9], [-3.41, 4.16, 27.78], [-1.62, 4.18, 39.33], [-0.73, 2.62, 36.89], [-2.52, 2.62, 35.8], [-1.63, 4.18, 34.73], [-0.73, 2.62, 32.38], [-1.63, 4.2, 30.02], [-2.5, 2.62, 28.96], [-0.73, 2.67, 27.82], [-1.62, 1.07, 39.33], [-0.73, 5.73, 36.89], [-2.52, -0.49, 35.8], [-1.63, 1.06, 34.73], [-0.73, 5.73, 32.38], [-1.63, 1.06, 30.02], [-2.54, -0.47, 28.92], [-0.74, 5.64, 27.81]], "largest_force_eV_per_A": 0.053}, "run_times": ["structure search with the learned potential PET-MAD and D3 (95 atoms): 272 s on 16 vCPUs (AMD EPYC).", "r²SCAN+rVV10 potentials and edges of a bulk crystal in our DFT code (3 atoms): 3 s on 16 vCPUs (AMD EPYC).", "HSE06 band edges of a bulk crystal in our DFT code (3 atoms): 7 s on 16 vCPUs (Intel Xeon).", "r²SCAN+rVV10 relaxation of a slab in our DFT code, 3 runs (32 to 95 atoms): 69 to 445 s each on 16 vCPUs (AMD EPYC, Intel Xeon).", "r²SCAN+rVV10 single point of a slab in our DFT code, 3 runs (32 to 95 atoms): 27 to 163 s each on 16 vCPUs (AMD EPYC)."]}